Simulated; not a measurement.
{"property": "local vibrational modes of a defect", "host": "β-Ga₂O₃", "formula": "Ga2O3", "defect": "C on a site of O", "symbol": "C_O", "charge": "0", "space_group_of_the_host": "C2/m", "series": ["Local modes of an atom on a site of O in β-Ga₂O₃", "Local modes of C_O in β-Ga₂O₃, by charge", "Local modes of C_O(0) across hosts"], "method": "Every value is calculated by DFT, and not measured, in the plane-wave PAW program VASP 6.6.1, and is in the meta-GGA r²SCAN unless it's under another method's name. The cell has 80 sites, on the lattice of r²SCAN in our DFT code, with one mean-value k-point, a cutoff of 500 eV and the PAW files C_GW_new, Ga_d_GW and O_GW_new. Each run began with a rough one in PBEsol. The form and spin that it starts from were the lowest at this charge in HSE06, in a search of many sites, shapes and spins in our DFT code, on an earlier build, in which this charge is stable for some Fermi levels. That leaves out states whose carrier spreads into the host's bands. Such a search misses a lower form in about 4% of cases. r²SCAN relaxed that start, and moved the light atom (C#1) by ±0.02 Å along three axes. The other force constants began as the perfect supercell's in r²SCAN, with guessed springs for new bonds. Those that a local mode needs were then calculated, by further moves along it, until at least 95% of it lay along calculated moves. That analysis is by our own code. To compare methods, the screened hybrid HSE06 and the GGAs PBEsol and RPBE were each set to relax the defect in that cell, and to move it there along the highest of those modes, up to three (only the highest of a degenerate set), allowing for a small change in their shape. All keep that one lattice. Each method's own would change its values. There is no dispersion term, spin–orbit coupling, temperature or zero-point expansion of the lattice.", "lab_check": "For modes of heavier atoms, r²SCAN passed a check against 45 measured lines in semiconductors, with none in an oxide. It found no mode for one. Its harmonic values of the rest were 2.0% off on average and 9% at worst, and its changes between defects in one host were 8% off, with the right sign in 269 of the 270 that were over 3%. HSE06 was about 2% off, and PBEsol and RPBE 3 to 4% too low. Over both H and heavier atoms, 45 isotope shifts were 4.6% off. Most of the measured lines were read in abstracts, reviews and tables, and no mode in a gap of the host's bands was among them.", "known_error": "In 95 defects in oxides, nitrides and other crystals with wide gaps, a cell of about twice this size changed local modes by 0.5% on average and 2.6% at most, but for one that relaxed otherwise. A 2×2×2 k-mesh changed those of about 120 defects by 0.2% on average and 3% at most. Harder PAW files at 950 eV changed 115 defects' modes by 0.5% on average and 7% at most. Moving every atom changed three defects' by at most 0.2%. A mode near a band's edge can count as local in one cell and not in another, and one can be missed if it's weakly localised, above all in a gap, or if it lies mostly on a displaced neighbour. Under 1,000 cm⁻¹ HSE06's values, which come from its forces, are now and then rough. ", "definitions": "A local mode here lies outside the perfect crystal's phonon bands (over 1% above their top, or in a gap and 2.5% clear of them), and has at least 30% of its kinetic energy on the light atoms and their neighbours. The defect's other atoms may have modes of their own, which are given apart, and only where they were calculated and lie over 2% above the bands. The point group is that of the atoms within about 3 Å of the defect, to 0.05 Å. Modes that it makes degenerate are given as one, at their mean, since the cell's shape and its k-points can split them, and can lower the point group too. Wavenumbers are harmonic unless they're called anharmonic, and are for each element's commonest isotope. Whether a mode shows in infrared absorption or Raman scattering isn't calculated. A light atom's force constants and own wavenumbers are with every other atom held, along its three principal axes, and aren't lines of a spectrum. Its quartiles are those of the wavenumbers among which its kinetic energy along that axis is shared once all atoms move. Inside the host's bands these are rough, since they rest mostly on the perfect crystal's force constants, and are no sharp lines. A small v is a vacancy.", "structure_in_r²SCAN": {"shape": "One C lies 0.58 Å from a 3-fold site of O, with 1 O at 1.62 Å and 3 Ga at 1.93 to 1.97 Å.", "point_group": "Cs", "atoms_Å": {"C#1": "0.000 0.000 0.000", "O#2": "0.366 0.007 -1.579", "Ga#3": "0.927 1.500 0.795", "Ga#4": "0.923 -1.507 0.794", "Ga#5": "-1.958 -0.007 0.248"}, "largest_force_left_eV/Å": 0.01}, "electrons_in_r²SCAN": {"net_spin_μB": 0, "least_gap_within_one_spin_at_the_k_point_eV": 3.22, "energies_of_other_net_spins_above_it_unrelaxed_eV": {"2 μB": 3.38}}, "top_of_the_host's_phonon_bands_in_r²SCAN": "809 cm⁻¹, from the force constants of a perfect cell of 170 sites. Those lack the long-range field of the longest longitudinal optical waves, which may lie higher, or in a gap. Without that field a gap among the optical bands can also close, and a mode in it then isn't listed.", "local_modes": [{"r²SCAN_wavenumber_cm⁻¹": 829, "degeneracy": 1, "lies": "2% above the host's phonon bands, but so near them that the longest longitudinal optical waves, which the cell lacks, may reach it", "shares_of_its_kinetic_energy": {"C#1": 0.87, "Ga#5": 0.02, "O#2": 0.02}, "moves_for_a_longest_of_1": {"C#1": "0.97 0.06 0.25", "O#2": "-0.13 -0.01 -0.04", "Ga#3": "-0.03 -0.04 -0.03", "Ga#5": "-0.07 0.00 0.00"}, "changes_of_bonds_with_those_moves": {"C#1–Ga#3": -0.67, "C#1–Ga#4": -0.57, "C#1–Ga#5": 0.99}, "isotopes_in_r²SCAN": [{"change": "¹³C in place of ¹²C at C#1", "no_value": "It then mixes with other modes, or no longer counts as local."}], "by_method_cm⁻¹": {"r²SCAN": 829, "HSE06": 829, "PBEsol": 803, "RPBE": 820}, "methods'_range_as_%_of_their_mean": 3.1}], "light_atoms_in_r²SCAN": [{"atom": "C#1", "neighbours_Å": {"O#2": 1.621, "Ga#3": 1.935, "Ga#4": 1.938, "Ga#5": 1.974}, "principal_axes": [{"axis": "0.97 0.06 0.25", "force_constant_eV/Å²": 27.6, "own_wavenumber_cm⁻¹": 791, "quartiles_cm⁻¹": [830, 830, 830]}, {"axis": "0.06 -1.00 0.01", "force_constant_eV/Å²": 25.2, "own_wavenumber_cm⁻¹": 755, "quartiles_cm⁻¹": [790, 790, 800]}, {"axis": "0.25 0.01 -0.97", "force_constant_eV/Å²": 14.1, "own_wavenumber_cm⁻¹": 565, "quartiles_cm⁻¹": [570, 620, 620]}]}], "bonds_by_method_Å": {"C#1–O#2": {"r²SCAN": 1.621, "HSE06": 1.577, "PBEsol": 1.571, "RPBE": 1.601}}, "host_crystal": {"primitive_cell_Å": ["0.0000 3.0398 0.0000", "-1.3888 0.0000 5.6410", "6.1283 -1.5199 0.0022"], "supercell_matrices": {"80 sites": [[-1, 1, -1], [2, 0, -1], [-3, -1, -1]]}}, "run_times": ["r²SCAN relaxation, force constants and local modes, in VASP, in the small cell (80 atoms): 3,433 s on 16 vCPUs (AMD EPYC).", "HSE06 relaxation and displacements, in VASP, in the small cell (80 atoms): 2,695 s on 32 vCPUs (AMD EPYC).", "PBEsol relaxation and displacements, in VASP, in the small cell (80 atoms): 634 s on 16 vCPUs (AMD EPYC).", "RPBE relaxation and displacements, in VASP, in the small cell (80 atoms): 531 s on 16 vCPUs (Intel Xeon).", "r²SCAN single point at another spin, in VASP, in the small cell (80 atoms): 345 s on 16 vCPUs (AMD EPYC)."]}